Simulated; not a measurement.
{"material": "Pnma GaO₂H(100) on P4₂/mnm SnO₂(110)", "family": "junctions of semiconductors and insulators", "design": {"substrate": "SnO2", "film": "GaO2H", "fit": 1}, "method": "One abrupt interface between two stoichiometric slabs in vacuum, at 0 K, with the film strained to the substrate. Each crystal was relaxed beforehand in r²SCAN+rVV10 in VASP. The learned potential PET-MAD ranked its faces and endings, and with D3 chose the arrangement, and but for a ferromagnet set the film's thinning and inner displacements and each slab's far face, which DFT holds as they are. r²SCAN+rVV10 in our DFT code (PAW, 480 eV, dipole correction) relaxed up to 6 Å on each side of the interface, and the same atoms of each slab alone, for up to three pairs of endings. The values are those of the pair with the highest work of separation less what its two cuts cost in the potential. Band edges are those of the unstrained bulk crystals in HSE06, plus any spin–orbit shift from r²SCAN in VASP, lined up by the atoms' potentials in each slab's middle, and followed to the interface along any field there.", "check_against_measurements": {"summary": "The valence offsets were compared with published measurements on 103 pairs, whatever face was measured, and the conduction offsets on 40, many of them derived from measured gaps. They were 0.91 and 0.93 eV off (root mean square). Half of the valence offsets were within 0.38 eV, but 19 missed by over 1 eV, and the worst by 3.9 eV. Sorted afterwards, those with a face that is said to be made neutral by a partly filled plane, or with a warning of a field, did no better than predicting no change, and those with a gap of over 6 eV were about 1.2 eV off. The work and the dipole are unchecked. About a fifth of the library was added after this comparison: most of its magnets, ordered alloys and semimetals, every crystal of over 24 atoms, and those with Pr, Nd or a noble gas.", "properties": {"valence offset": {"bar": "missed, with a mean error in a change of 0.92 eV, against a bar of 0.35 and 1.76 for predicting no change", "least_change_taken_as_resolved": "0.95 eV"}, "conduction offset": {"bar": "missed, with a mean error in a change of 0.70 eV, against a bar of 0.35 and 1.42 for predicting no change", "least_change_taken_as_resolved": "0.95 eV"}}}, "warnings": ["Nothing tests whether the two crystals would react, or whether this interface could be grown. Other faces, endings or oxygen contents can give very different values."], "caution": "Some of these results are doubtful; see the notes after them.", "substrate": {"formula": "SnO2", "space_group": "P4_2/mnm", "lattice_lengths_A": [4.752, 4.752, 3.205], "face": "(110)", "cells_in_the_ending": 1, "outer_planes_before_relaxing": "O, Sn₂O₂ at 1.3 Å, O at 2.6 Å", "hse06_gap_eV": 2.85, "spin_orbit_coupling_included": true, "bare_ionisation_energy_eV": 9.12, "bare_electron_affinity_eV": 6.27}, "film": {"formula": "GaO2H", "space_group": "Pnma", "lattice_lengths_A": [9.763, 2.968, 4.479], "face": "(100)", "cells_in_the_ending": 1, "outer_planes_before_relaxing": "O, H at 0.3 Å, Ga at 0.8 Å, O at 1.3 Å", "hse06_gap_eV": 5.52, "spin_orbit_coupling_included": true, "bare_ionisation_energy_eV": 8.82, "bare_electron_affinity_eV": 3.29}, "fit": "5 cells of GaO₂H(100) on 3 of SnO₂(110), with [02-1] along [1-11], in 64.6 Å² and 268 atoms; the film is strained by +0.8% and −3.5% in the plane and +1.3% along its normal", "values": {"valence_offset_eV": 0.0, "conduction_offset_eV": 2.68, "work_of_separation_J_per_m2": 1.01, "shortest_distance_across_A": 1.0, "interface_dipole_eV": -0.29, "alignment": "between types I and II, as the two valence edges are nearly level"}, "standard_errors": {}, "definitions": {"valence_offset_eV": "The film's valence edge less the substrate's.", "conduction_offset_eV": "The film's conduction edge less the substrate's.", "work_of_separation_J_per_m2": "The energy to part the interface into two relaxed slabs, with the film still strained.", "shortest_distance_across_A": "The shortest distance between an atom of the substrate and one of the film.", "interface_dipole_eV": "How far joining raises the film's levels against the substrate's, from where a common vacuum level puts them."}, "search": ["the learned potential PET-MAD, with D3's dispersion, relaxed 32 placings, and has a work of separation of 0.90 J/m² for this one", "SnO₂ ends, before relaxing and in one cell of its face, in O, Sn₂O₂ at 1.3 Å, O at 2.6 Å", "GaO₂H ends, before relaxing and in one cell of its face, in O, H at 0.3 Å, Ga at 0.8 Å, O at 1.3 Å"], "other_endings": [], "bonding": "shortest distance across 1.00 Å (H–O, the film's atom first); contacts within 1.17 times their covalent radii and 0.7 Å of both atoms' shortest: H–O 1.5 per nm² at 1.00 Å, Ga–O 3.1 per nm² at 1.91–1.99 Å, O–Sn 4.6 per nm² at 2.19–2.22 Å", "structure": {"cell_A": [[3.205, 6.72, 0.0], [-6.41, 6.72, 0.0], [0.0, 0.0, 53.76]], "symbols": "O Sn Sn O O O O Sn Sn O O O O Sn Sn O O O O Sn Sn O O O O Sn Sn O O O O Sn Sn O O O O Sn Sn O O O O Sn Sn O O O O Sn Sn O O O O Sn Sn O O O O Sn Sn O O O O Sn Sn O O O O Sn Sn O O O O Sn Sn O O O O Sn Sn O O O O Sn Sn O O O O Sn Sn O O O O Sn Sn O O O O H Ga O O Ga H O O H Ga O O Ga H O O H Ga O O Ga H O O H Ga O O Ga H O O H Ga O O Ga H O O H Ga O O Ga H O O H Ga O O Ga H O O H Ga O O Ga H O O H Ga O O Ga H O O H Ga O O Ga H O O H Ga O O Ga H O O H Ga O O Ga H O O H Ga O O Ga H O O H Ga O O Ga H O O H Ga O O Ga H O O H Ga O O Ga H O O H Ga O O Ga H O O H Ga O O Ga H O O H Ga O O Ga H O O H Ga O O Ga H O", "substrate_atoms": 108, "positions_from_the_learned_potential_A": [[3.2, 6.72, 7.21], [-3.21, 10.08, 8.65], [-4.81, 6.72, 8.38], [-1.6, 8.83, 8.39], [-1.6, 11.32, 8.38], [-3.2, 13.44, 9.83], [-3.21, 10.08, 10.64], [-3.2, 6.72, 11.87], [-1.6, 10.08, 11.96], [-4.81, 5.4, 11.92], [-1.6, 8.03, 11.92], [-3.2, 10.08, 13.22], [-3.2, 6.72, 13.97], [-3.2, 10.08, 15.27], [-1.6, 6.72, 15.27], [-1.6, 8.77, 15.27], [-1.6, 11.39, 15.27], [-3.2, 6.72, 16.58], [-3.2, 10.08, 17.33], [-3.2, 6.72, 18.63], [-1.6, 10.08, 18.63], [-4.81, 5.41, 18.63], [-1.6, 8.03, 18.63], [-3.2, 10.08, 19.94], [-3.2, 6.72, 20.69], [-3.19, 10.08, 21.94], [-1.6, 6.73, 22.01], [-1.59, 8.78, 21.97], [-1.59, 11.39, 22.02], [-3.19, 6.73, 23.32], [-3.14, 10.02, 23.96], [-3.24, 6.75, 25.39], [-1.59, 10.07, 25.28], [-4.85, 5.46, 25.26], [-1.57, 7.97, 25.39], [-3.21, 10.05, 26.54], [-0.0, 6.72, 7.21], [-0.0, 3.36, 8.65], [1.6, 6.72, 8.38], [-4.81, 8.83, 8.39], [1.6, 4.6, 8.38], [0.0, 6.72, 9.83], [-0.0, 3.36, 10.64], [-3.2, 13.44, 11.87], [-4.81, 10.08, 11.96], [1.6, 5.4, 11.92], [-4.81, 8.03, 11.92], [-0.0, 3.36, 13.22], [0.0, 0.0, 13.97], [0.0, 3.36, 15.27], [-4.81, 6.72, 15.27], [-4.81, 8.77, 15.27], [1.6, 4.67, 15.27], [0.0, 0.0, 16.58], [0.0, 3.36, 17.33], [0.0, 0.0, 18.63], [-4.81, 10.08, 18.63], [1.6, 5.41, 18.63], [-4.81, 8.03, 18.63], [0.0, 3.36, 19.94], [0.0, 0.0, 20.69], [-0.02, 3.35, 21.99], [-4.8, 6.73, 21.99], [-4.81, 8.79, 22.02], [1.6, 4.66, 22.03], [-0.02, 0.08, 23.26], [-0.1, 3.33, 24.06], [3.19, 6.72, 25.28], [-4.76, 10.06, 25.14], [1.66, 5.41, 25.13], [-4.85, 8.02, 25.27], [0.26, 3.3, 26.57], [-3.21, 6.72, 7.21], [-0.0, 10.08, 8.65], [-1.6, 6.72, 8.38], [-1.6, 2.11, 8.39], [-1.6, 4.6, 8.38], [-3.2, 6.72, 9.83], [-0.0, 10.08, 10.64], [-0.0, 6.72, 11.87], [-1.6, 3.36, 11.96], [-1.6, 5.4, 11.92], [1.6, 8.03, 11.92], [-3.2, 3.36, 13.22], [-0.0, 6.72, 13.97], [-0.0, 10.08, 15.27], [1.6, 6.72, 15.27], [-1.6, 2.05, 15.27], [-1.6, 4.67, 15.27], [-0.0, 6.72, 16.58], [-0.0, 10.08, 17.33], [-0.0, 6.72, 18.63], [-1.6, 3.36, 18.63], [-1.6, 5.41, 18.63], [1.6, 8.03, 18.63], [-0.0, 10.08, 19.94], [-0.0, 6.72, 20.69], [-3.19, 3.36, 22.0], [1.59, 6.72, 21.98], [-1.61, 2.05, 21.94], [-1.6, 4.68, 21.99], [0.0, 6.74, 23.34], [-3.13, 3.28, 24.07], [0.01, 6.64, 25.42], [-1.63, 3.37, 25.56], [-1.63, 5.44, 25.52], [1.58, 7.99, 25.72], [-3.37, 3.78, 26.59], [-1.1, 5.47, 46.55], [-1.52, 6.33, 46.36], [-3.93, 8.08, 45.55], [-2.1, 7.66, 45.17], [-2.44, 5.01, 43.97], [-1.69, 6.72, 43.53], [-3.87, 7.9, 43.0], [-3.46, 7.04, 42.66], [-1.36, 6.13, 41.54], [-0.98, 5.27, 41.17], [-3.13, 6.46, 40.68], [-2.37, 8.16, 40.19], [-2.69, 5.48, 39.07], [-0.88, 5.12, 38.57], [-3.21, 6.61, 38.07], [-3.6, 7.48, 37.71], [-1.22, 5.71, 36.6], [-1.61, 6.57, 36.24], [-3.93, 8.06, 35.74], [-2.12, 7.71, 35.24], [-2.44, 5.02, 34.12], [-1.68, 6.72, 33.62], [-3.84, 7.91, 33.13], [-3.46, 7.05, 32.76], [-1.38, 6.11, 31.71], [-0.89, 5.3, 31.41], [-3.14, 6.4, 30.8], [-2.43, 8.15, 30.38], [-2.7, 5.51, 29.14], [-0.89, 5.17, 28.86], [-3.22, 6.55, 28.13], [-3.66, 7.25, 27.54], [-3.02, 9.5, 46.55], [-3.44, 10.36, 46.36], [0.56, 5.39, 45.55], [-4.02, 11.69, 45.17], [-4.36, 9.05, 43.97], [-3.61, 10.76, 43.53], [0.62, 5.21, 43.0], [1.02, 4.35, 42.66], [-3.28, 10.16, 41.54], [-2.9, 9.3, 41.17], [1.35, 3.77, 40.68], [2.11, 5.48, 40.19], [-4.61, 9.51, 39.07], [-2.81, 9.15, 38.57], [1.28, 3.93, 38.07], [0.89, 4.79, 37.71], [-3.14, 9.74, 36.6], [-3.53, 10.6, 36.24], [0.56, 5.38, 35.74], [2.37, 5.02, 35.24], [-4.36, 9.05, 34.12], [-3.6, 10.75, 33.62], [0.65, 5.22, 33.13], [1.03, 4.36, 32.76], [-3.27, 10.17, 31.58], [-2.82, 8.95, 30.96], [1.46, 3.69, 30.72], [2.13, 5.41, 30.11], [-4.58, 9.37, 29.05], [-2.89, 9.36, 28.29], [0.38, 4.19, 27.03], [0.38, 5.71, 27.43], [1.47, 6.81, 46.55], [1.05, 7.67, 46.36], [-1.37, 9.42, 45.55], [0.46, 9.0, 45.17], [0.12, 6.36, 43.97], [0.88, 8.07, 43.53], [-1.3, 9.24, 43.0], [-0.9, 8.38, 42.66], [1.21, 7.47, 41.54], [1.59, 6.61, 41.17], [-0.57, 7.8, 40.68], [0.19, 9.51, 40.19], [-0.12, 6.82, 39.07], [1.68, 6.46, 38.57], [-0.65, 7.96, 38.07], [-1.03, 8.82, 37.71], [1.34, 7.05, 36.6], [0.95, 7.92, 36.24], [-1.36, 9.41, 35.74], [0.44, 9.05, 35.24], [0.12, 6.36, 34.12], [0.88, 8.06, 33.62], [-1.27, 9.26, 33.13], [-0.89, 8.4, 32.76], [1.25, 7.49, 31.69], [1.6, 6.64, 31.34], [-0.6, 7.9, 30.9], [0.22, 9.53, 30.32], [-0.16, 6.84, 29.46], [1.57, 6.52, 28.71], [-0.89, 7.88, 28.5], [-1.16, 8.68, 28.0], [-3.66, 4.12, 46.55], [-4.08, 4.99, 46.36], [3.12, 6.73, 45.55], [-4.66, 6.31, 45.17], [-1.8, 10.39, 43.97], [-4.25, 5.38, 43.53], [-3.23, 13.27, 43.0], [-2.82, 12.42, 42.66], [-3.92, 4.79, 41.54], [-3.54, 3.93, 41.17], [-2.49, 11.84, 40.68], [-4.94, 6.82, 40.19], [-2.05, 10.86, 39.07], [-3.45, 3.78, 38.57], [-2.57, 11.99, 38.07], [-2.95, 12.86, 37.71], [-3.78, 4.37, 36.6], [-4.17, 5.23, 36.24], [3.13, 6.72, 35.74], [-4.68, 6.36, 35.24], [-1.8, 10.39, 34.12], [-4.25, 5.38, 33.62], [-3.19, 13.29, 33.13], [-2.82, 12.43, 32.76], [-3.92, 4.77, 31.63], [-3.48, 3.94, 31.25], [-2.48, 11.71, 30.69], [-4.95, 6.73, 30.26], [-2.01, 10.92, 28.98], [-3.43, 3.64, 28.56], [-2.72, 12.23, 27.67], [-3.14, 13.11, 27.5], [-5.58, 8.15, 46.55], [0.41, 2.3, 46.36], [-2.01, 4.05, 45.55], [-0.18, 3.62, 45.17], [-0.52, 0.98, 43.97], [0.24, 2.69, 43.53], [-1.94, 3.87, 43.0], [-1.54, 3.01, 42.66], [0.57, 2.1, 41.54], [-5.46, 7.96, 41.17], [-1.21, 2.43, 40.68], [-0.45, 4.13, 40.19], [-0.77, 1.45, 39.07], [-5.37, 7.81, 38.57], [-1.29, 2.58, 38.07], [-1.67, 3.45, 37.71], [0.7, 1.68, 36.6], [0.31, 2.54, 36.24], [-2.0, 4.03, 35.74], [-0.2, 3.67, 35.24], [-0.52, 0.98, 34.12], [0.24, 2.69, 33.62], [-1.91, 3.88, 33.13], [-1.53, 3.02, 32.76], [0.58, 2.07, 31.63], [-5.46, 7.92, 31.31], [-1.18, 2.43, 30.79], [-0.35, 4.1, 30.33], [-0.73, 1.4, 29.15], [-5.31, 7.69, 28.7], [-1.09, 2.71, 28.35], [-1.55, 3.53, 28.04]], "relaxed_positions_A": [[3.2, 6.72, 7.21], [-3.21, 10.08, 8.65], [-4.81, 6.72, 8.38], [-1.6, 8.83, 8.39], [-1.6, 11.32, 8.38], [-3.2, 13.44, 9.83], [-3.21, 10.08, 10.64], [-3.2, 6.72, 11.87], [-1.6, 10.08, 11.96], [-4.81, 5.4, 11.92], [-1.6, 8.03, 11.92], [-3.2, 10.08, 13.22], [-3.2, 6.72, 13.97], [-3.2, 10.08, 15.27], [-1.6, 6.72, 15.27], [-1.6, 8.77, 15.27], [-1.6, 11.39, 15.27], [-3.2, 6.72, 16.58], [-3.2, 10.08, 17.33], [-3.2, 6.72, 18.63], [-1.6, 10.08, 18.63], [-4.81, 5.41, 18.63], [-1.6, 8.03, 18.63], [-3.2, 10.08, 19.94], [-3.2, 6.72, 20.69], [-3.19, 10.08, 21.94], [-1.6, 6.73, 22.01], [-1.59, 8.78, 21.96], [-1.59, 11.39, 22.01], [-3.19, 6.73, 23.32], [-3.13, 10.02, 23.95], [-3.24, 6.74, 25.41], [-1.59, 10.06, 25.28], [-4.85, 5.45, 25.24], [-1.57, 7.97, 25.37], [-3.21, 10.05, 26.54], [-0.0, 6.72, 7.21], [-0.0, 3.36, 8.65], [1.6, 6.72, 8.38], [-4.81, 8.83, 8.39], [1.6, 4.6, 8.38], [0.0, 6.72, 9.83], [-0.0, 3.36, 10.64], [-3.2, 13.44, 11.87], [-4.81, 10.08, 11.96], [1.6, 5.4, 11.92], [-4.81, 8.03, 11.92], [0.0, 3.36, 13.22], [0.0, 0.0, 13.97], [0.0, 3.36, 15.27], [-4.81, 6.72, 15.27], [-4.81, 8.77, 15.27], [1.6, 4.67, 15.27], [0.0, 0.0, 16.58], [0.0, 3.36, 17.33], [0.0, 0.0, 18.63], [-4.81, 10.08, 18.63], [1.6, 5.41, 18.63], [-4.81, 8.03, 18.63], [0.0, 3.36, 19.94], [0.0, 0.0, 20.69], [-0.02, 3.35, 22.0], [-4.8, 6.73, 21.99], [-4.81, 8.79, 22.0], [1.6, 4.66, 22.02], [-0.02, 0.08, 23.26], [-0.1, 3.33, 24.05], [3.2, 6.71, 25.29], [-4.75, 10.06, 25.14], [1.66, 5.41, 25.11], [-4.85, 8.02, 25.26], [0.26, 3.28, 26.56], [-3.21, 6.72, 7.21], [-0.0, 10.08, 8.65], [-1.6, 6.72, 8.38], [-1.6, 2.11, 8.39], [-1.6, 4.6, 8.38], [-3.2, 6.72, 9.83], [-0.0, 10.08, 10.64], [-0.0, 6.72, 11.87], [-1.6, 3.36, 11.96], [-1.6, 5.4, 11.92], [1.6, 8.03, 11.92], [-3.2, 3.36, 13.22], [0.0, 6.72, 13.97], [0.0, 10.08, 15.27], [1.6, 6.72, 15.27], [-1.6, 2.05, 15.27], [-1.6, 4.67, 15.27], [0.0, 6.72, 16.58], [0.0, 10.08, 17.33], [0.0, 6.72, 18.63], [-1.6, 3.36, 18.63], [-1.6, 5.41, 18.63], [1.6, 8.03, 18.63], [0.0, 10.08, 19.94], [0.0, 6.72, 20.69], [-3.19, 3.36, 22.01], [1.59, 6.72, 21.98], [-1.61, 2.05, 21.93], [-1.6, 4.68, 21.98], [0.01, 6.74, 23.34], [-3.13, 3.27, 24.06], [0.01, 6.63, 25.43], [-1.64, 3.37, 25.56], [-1.63, 5.43, 25.49], [1.58, 7.99, 25.71], [-3.38, 3.79, 26.58], [-1.1, 5.48, 46.53], [-1.52, 6.34, 46.34], [-3.94, 8.09, 45.53], [-2.11, 7.66, 45.16], [-2.45, 5.02, 43.95], [-1.69, 6.73, 43.51], [-3.87, 7.91, 42.98], [-3.47, 7.05, 42.65], [-1.36, 6.14, 41.53], [-0.98, 5.28, 41.16], [-3.14, 6.47, 40.67], [-2.38, 8.17, 40.18], [-2.69, 5.49, 39.05], [-0.89, 5.13, 38.56], [-3.22, 6.62, 38.05], [-3.6, 7.49, 37.7], [-1.23, 5.72, 36.58], [-1.62, 6.58, 36.23], [-3.93, 8.07, 35.72], [-2.13, 7.71, 35.23], [-2.45, 5.03, 34.1], [-1.69, 6.73, 33.61], [-3.84, 7.92, 33.12], [-3.46, 7.06, 32.75], [-1.39, 6.13, 31.69], [-0.91, 5.31, 31.4], [-3.16, 6.42, 30.8], [-2.44, 8.17, 30.35], [-2.71, 5.51, 29.14], [-0.9, 5.19, 28.85], [-3.22, 6.53, 28.12], [-3.66, 7.23, 27.52], [-3.03, 9.51, 46.53], [-3.45, 10.37, 46.34], [0.55, 5.4, 45.53], [-4.03, 11.7, 45.16], [-4.37, 9.06, 43.95], [-3.62, 10.77, 43.51], [0.61, 5.22, 42.98], [1.02, 4.36, 42.65], [-3.29, 10.17, 41.53], [-2.91, 9.31, 41.16], [1.35, 3.78, 40.67], [2.11, 5.48, 40.18], [-4.62, 9.52, 39.05], [-2.81, 9.16, 38.56], [1.27, 3.94, 38.05], [0.89, 4.8, 37.7], [-3.15, 9.75, 36.58], [-3.54, 10.61, 36.23], [0.56, 5.39, 35.72], [2.36, 5.03, 35.23], [-4.37, 9.06, 34.1], [-3.61, 10.76, 33.61], [0.64, 5.23, 33.12], [1.02, 4.37, 32.75], [-3.28, 10.17, 31.56], [-2.81, 8.95, 30.94], [1.45, 3.7, 30.72], [2.12, 5.4, 30.09], [-4.59, 9.37, 29.04], [-2.89, 9.36, 28.3], [0.38, 4.15, 27.04], [0.36, 5.74, 27.4], [1.46, 6.82, 46.53], [1.04, 7.68, 46.34], [-1.37, 9.43, 45.53], [0.46, 9.01, 45.16], [0.12, 6.37, 43.95], [0.87, 8.08, 43.51], [-1.31, 9.25, 42.98], [-0.9, 8.39, 42.65], [1.2, 7.48, 41.53], [1.58, 6.62, 41.16], [-0.58, 7.81, 40.67], [0.19, 9.52, 40.18], [-0.13, 6.83, 39.05], [1.67, 6.47, 38.56], [-0.65, 7.97, 38.05], [-1.04, 8.83, 37.7], [1.34, 7.06, 36.58], [0.95, 7.93, 36.23], [-1.37, 9.42, 35.72], [0.44, 9.06, 35.23], [0.12, 6.37, 34.1], [0.88, 8.07, 33.61], [-1.28, 9.27, 33.12], [-0.9, 8.4, 32.75], [1.24, 7.5, 31.67], [1.59, 6.64, 31.34], [-0.61, 7.91, 30.89], [0.21, 9.53, 30.3], [-0.17, 6.85, 29.45], [1.56, 6.54, 28.71], [-0.9, 7.88, 28.49], [-1.16, 8.69, 27.99], [-3.67, 4.13, 46.53], [-4.09, 5.0, 46.34], [3.11, 6.74, 45.53], [-4.67, 6.32, 45.16], [-1.8, 10.4, 43.95], [-4.26, 5.39, 43.51], [-3.23, 13.28, 42.98], [-2.83, 12.43, 42.65], [-3.93, 4.8, 41.53], [-3.55, 3.93, 41.16], [-2.5, 11.85, 40.67], [-4.94, 6.83, 40.18], [-2.05, 10.86, 39.05], [-3.45, 3.79, 38.56], [-2.58, 12.0, 38.05], [-2.96, 12.86, 37.7], [-3.79, 4.38, 36.58], [-4.18, 5.24, 36.23], [3.12, 6.73, 35.72], [-4.69, 6.37, 35.23], [-1.81, 10.4, 34.1], [-4.25, 5.39, 33.61], [-3.2, 13.3, 33.12], [-2.82, 12.44, 32.75], [-3.92, 4.78, 31.62], [-3.49, 3.95, 31.25], [-2.49, 11.72, 30.69], [-4.95, 6.73, 30.24], [-2.02, 10.93, 28.97], [-3.43, 3.65, 28.57], [-2.72, 12.23, 27.68], [-3.14, 13.11, 27.49], [-5.59, 8.16, 46.53], [0.4, 2.31, 46.34], [-2.01, 4.06, 45.53], [-0.18, 3.63, 45.16], [-0.52, 0.99, 43.95], [0.23, 2.7, 43.51], [-1.95, 3.88, 42.98], [-1.55, 3.02, 42.65], [0.56, 2.11, 41.53], [-5.47, 7.97, 41.16], [-1.22, 2.44, 40.67], [-0.46, 4.14, 40.18], [-0.77, 1.46, 39.05], [-5.38, 7.82, 38.56], [-1.29, 2.59, 38.05], [-1.68, 3.46, 37.7], [0.7, 1.69, 36.58], [0.31, 2.55, 36.23], [-2.01, 4.04, 35.72], [-0.2, 3.68, 35.23], [-0.52, 0.99, 34.1], [0.24, 2.7, 33.61], [-1.92, 3.89, 33.12], [-1.54, 3.03, 32.75], [0.57, 2.08, 31.62], [-5.47, 7.93, 31.31], [-1.19, 2.44, 30.79], [-0.36, 4.11, 30.31], [-0.74, 1.41, 29.14], [-5.32, 7.7, 28.69], [-1.1, 2.72, 28.34], [-1.56, 3.55, 28.02]], "largest_force_eV_per_A": 0.139}, "notes_on_the_results": {"known_limit": "The crystals have begun to react or mix, which the values include, where atoms have lost at least half of their shortest bonds to their own crystal and are bonded to the other: 1 H of GaO₂H (from O to O) and 1 O of GaO₂H (from H to Sn).", "warnings": ["The interface has rearranged, moving an atom of H in GaO₂H by 1.5 Å. The work includes that, and another search could end elsewhere."]}, "run_times": ["structure search with the learned potential PET-MAD and D3 (268 atoms): 1,063 s on 16 vCPUs (Intel Xeon).", "r²SCAN+rVV10 potentials and edges of a bulk crystal in our DFT code, 2 runs (6 to 16 atoms): 6 to 7 s each on 16 vCPUs (Intel Xeon).", "HSE06 band edges of a bulk crystal in our DFT code, 2 runs (6 to 16 atoms): 5 to 7 s each on 16 vCPUs (AMD EPYC).", "r²SCAN+rVV10 relaxation of a slab in our DFT code, 3 runs (108 to 268 atoms): 57 to 1,126 s each on 16 vCPUs (AMD EPYC).", "r²SCAN+rVV10 single point of a slab in our DFT code (268 atoms): 203 s on 60 vCPUs (AMD EPYC).", "r²SCAN+rVV10 single point of a slab in our DFT code, 2 runs (108 to 160 atoms): 124 to 195 s each on 16 vCPUs (AMD EPYC)."]}